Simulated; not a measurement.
{"formula": "Li7PaO6", "space_group": "P1", "property": "effective masses", "method": {"name": "r²SCAN without spin–orbit coupling or phonons, as the bare bands' conductivity masses, averaged over each edge's carriers at 300 K", "program": "The DFT code and BoltzTraP2 26.3.1"}, "notes": ["A carrier's mass is the harmonic mean over directions.", "The distance to the next band is the least at one k-point, among the states within 0.1 eV of the edge.", "A density-of-states mass gives the effective density of states at 300 K, and can lie under the conductivity mass where a band isn't parabolic.", "Values are capped at 50 mₑ. A heavier mass is only rough, and the interpolation's noise can make it far too light.", "In reality an actinide's 5f bands are much changed by spin–orbit coupling and by correlation, which are left out, so the figures for any edge that is made of them are only a rough guide.", "Coordinates of k are in the reciprocal axes of the conventional cell.", "The remaining notes are on the crystal's structure and ground state.", "Few compounds of Pa have been made, so a missing competing phase is likelier than usual.", "Where empty 5f levels set the gap, that in r²SCAN can be far narrower than a hybrid functional's, and we haven't tested it against measurement.", "With spin–orbit coupling a gap in r²SCAN is usually too narrow, so it needn't be nearer the real one than the gap without."], "caution": "Some of these results are doubtful; see the notes after them.", "structure": {"cell": {"a": 5.546, "b": 5.543, "c": 6.101, "alpha": 63.18, "beta": 64.95, "gamma": 61.46}, "sites": [["Li", "1a", 0, 0, 0], ["Li", "1a", 0.0185, 0.7404, 0.7814], ["Li", "1a", 0.1332, 0.467, 0.4865], ["Li", "1a", 0.3119, 0.3433, 0.0218], ["Li", "1a", 0.433, 0.0745, 0.7675], ["Li", "1a", 0.6393, 0.5787, 0.0085], ["Li", "1a", 0.8948, 0.1554, 0.3656], ["Pa", "1a", 0.5312, 0.8156, 0.4059], ["O", "1a", 0.1505, 0.0613, 0.6371], ["O", "1a", 0.2922, 0.9427, 0.1355], ["O", "1a", 0.3782, 0.4638, 0.6552], ["O", "1a", 0.6222, 0.2108, 0.1731], ["O", "1a", 0.761, 0.7716, 0.6452], ["O", "1a", 0.921, 0.5901, 0.1557]], "relaxed_in": "r²SCAN", "starting_structure": "a guess, made by putting other elements into another crystal's structure, and relaxing or resizing it with learned potentials"}, "values": {"electron_mass_mₑ": 46, "electron_masses_by_direction_mₑ": {"at 17° from a": 31, "at 16° from the normal to the ac plane": 42, "at 18° from the normal to the ab plane": "over 50"}, "electron_density_of_states_mass_mₑ": 30, "effective_density_of_conduction_states_at_300_K_per_cm3": 4e+21, "conduction_bottom_at": "near k = (0.61, 0.34, 0.42)", "distance_to_the_next_conduction_band_eV": 0.45, "hole_mass_mₑ": 2.5, "hole_masses_by_direction_mₑ": {"at 14° from [11−1]": 1.1, "at 18° from [1−1−1]": 6.1, "at 25° from [1−11]": 6.9}, "hole_density_of_states_mass_mₑ": 3.6, "effective_density_of_valence_states_at_300_K_per_cm3": 1.7e+20, "valence_top_at": "zone-boundary point k = (0, 0.5, 0)", "distance_to_the_next_valence_band_eV": 0.25}, "ground_state": {"method": "r²SCAN", "program": "dft", "energy_above_hull_meV_per_atom": 0, "magnetic_order": "none"}, "notes_on_the_results": {"notes": ["Electrons, whose edge lies at a point near k = (0.61, 0.34, 0.42): 30.6 mₑ at 17° from a, 42.1 at 16° from the normal to the ac plane and 110 at 18° from the normal to the ab plane, with a harmonic mean of 46.0. Their density-of-states mass, with all bands and valleys, is 29.5 mₑ. At the edge's own wavevector, the next band lies 0.70 eV higher. Among the states within 0.1 eV of the edge, that vertical distance falls to about 0.45 eV."], "on_the_method": {"known_error": "We have no test on bands as narrow as its electrons', whose masses depend strongly on the functional, and whose real carriers often hop as small polarons."}}, "run_times": {"this_property": ["r²SCAN single point with band energies, 5 runs (14 atoms, 4×4×4 k-mesh): from 10 s to 25 s (both of those: bands at 320 k-points) on 16 vCPUs, summing to 69 s.", "r²SCAN single point with band energies (14 atoms, 4×4×4 k-mesh, bands at 1 k-point): 12 s on 4 vCPUs (Intel Xeon).", "BoltzTraP2, band interpolation and Boltzmann transport (14 atoms, 4 bands, 744 irreducible k-points): 19 s on 4 vCPUs (AMD EPYC).", "Together these used 20 vCPU-minutes."]}}